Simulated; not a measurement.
{"material": "P6₃/mmc Lu(10-10) on Pmn2₁ Ag₃PS₄(110)", "family": "metals on semiconductors and insulators", "design": {"substrate": "Ag3PS4", "film": "Lu", "fit": 1}, "method": "One abrupt interface between two stoichiometric slabs in vacuum, at 0 K, with the film strained to the substrate. Indices are on the axes of each space group's standard setting. Each crystal was relaxed beforehand in r²SCAN+rVV10 in VASP. The learned potential PET-MAD ranked its faces and endings, and with D3 chose the arrangement, and but for magnetic metals and some other magnets set the film's thinning and inner displacements and each slab's far face, which DFT holds as they are. r²SCAN+rVV10 in our DFT code (PAW, 480 eV, dipole correction) relaxed up to 6 Å on each side of the interface, and the same atoms of each slab alone, for up to three pairs of endings. The values are those of the pair with the highest work of separation less the cost of its two cuts, which is the potential's less what the bare slabs gain in DFT. Band edges are those of the unstrained bulk crystals in HSE06, plus any spin–orbit shift from r²SCAN in VASP, lined up by the atoms' potentials in each slab's middle, and followed to the interface along any field there.", "check_against_measurements": {"summary": "The barriers were compared with published measurements on 249 pairs, whatever face was measured and with a pair's two barriers related by its measured gap, and were 0.45 eV off for electrons and 0.53 for holes (root mean square), with the largest misses on wide gaps. Their differences between two substrates under one metal beat predicting none, though for electrons only narrowly without the gaps of over 5 eV, but those between two metals on one substrate didn't: they were 0.44 eV off against 0.38, though 70% of those measured at 0.2 eV or more had the right sign. The works were compared with those of 62 pairs, mostly from liquid drops on ceramics or glass and then raised by 28% (the median by which the solid metals' calculated surface energies exceed their liquids' measured surface tensions), and were 0.76 J/m² too high on average, most of all on nitrides, SiC and diamond, and their differences were worse than predicting none (1.04 against 0.54 J/m²). The dipole is unchecked. Where two metals' barriers were calculated to differ by 0.65 eV or more, the measured difference was typically a third of that, so a ranking of metals is the calculation's, and may not hold in real contacts. The 25 electron barriers that were calculated at 0.6 eV or less, with 1.5 eV or more for holes, were 0.5 eV too low on average. About a fifth of the library was added after this comparison: most of its magnets, ordered alloys and semimetals, every crystal of over 24 atoms, and those with Pr, Nd or a noble gas. Eleven electron barriers with those metals, seven of them Cr's, were then 0.77 eV off, or 0.43 without Cr on BN, which was 2.2 eV too low. Three more were stopped unfinished.", "properties": {"electron barrier": {"bar": "missed, with an error in a change of substrate of 0.63 eV, against a bar of 0.40 and 1.31 for predicting no change", "least_change_taken_as_resolved": "0.65 eV"}, "hole barrier": {"bar": "missed, with an error in a change of substrate of 0.80 eV, against a bar of 0.40 and 1.71 for predicting no change", "least_change_taken_as_resolved": "0.8 eV"}}, "failed": {"a barrier's change between two metals on one substrate": "an error of 0.44 eV, against a bar of 0.40 and 0.38 for predicting no change", "work of separation": "an error in a change of 1.04 J/m², against a bar of 0.45 and 0.54 for predicting no change"}}, "known_limit": "Against measurements of liquid metals on crystals with a gap, this method's works of separation did worse than predicting no change. They are those of ideal, clean faces, and can be many times the measured ones, above all on diamond, SiC and nitrides. Where our DFT code holds a lanthanide's 4f shell in the core, it uses pslibrary's PAW files with an added f projector. That projector was set by agreement with VASP, so a repeat in VASP isn't wholly independent.", "warnings": ["The 4f electrons of Lu are held in the core, as for a trivalent atom, by pslibrary's PAW files with an added f projector that was set by agreement with VASP.", "Nothing tests how far the two crystals would react in time, or whether this interface could be grown. Other faces, endings or oxygen contents can give very different values."], "caution": "Some of these results are doubtful; see the notes after them.", "substrate": {"formula": "Ag3PS4", "space_group": "Pmn2_1", "lattice_lengths_A": [7.557, 6.855, 6.489], "face": "(110)", "cells_in_the_ending": 1, "outer_planes_before_relaxing": "Ag, AgS₂ at 0.4 Å, Ag at 0.9 Å, S at 1.4 Å", "on_the_relaxed_bare_face": "each element's outermost atom lies at a depth of 0.0 Å for S, 0.6 Å for Ag and 1.5 Å for P", "hse06_gap_eV": 2.3, "r2scan_rvv10_gap_without_spin_orbit_coupling_eV": 1.55, "spin_orbit_coupling_included": true, "bare_ionisation_energy_eV": 6.03, "bare_electron_affinity_eV": 3.74}, "film": {"formula": "Lu", "space_group": "P6_3/mmc", "lattice_lengths_A": [3.5, 3.5, 5.46], "face": "(10-10)", "cells_in_the_ending": 1, "outer_planes_before_relaxing": "Lu, Lu at 1.0 Å", "note": "The lattice lengths are the unstrained crystal's, and the bare levels the strained film's.", "bare_work_function_eV": 3.66}, "fit": "7 cells of Lu(10-10) on 2 of Ag₃PS₄(110), with [1-21-3] along [001], in 132.4 Å² and 216 atoms; the film is strained by +0.3% and −1.3% in the plane and +0.5% along its normal", "values": {"electron_barrier_eV": 1.04, "hole_barrier_eV": 1.26, "work_of_separation_J_per_m2": 2.89, "shortest_distance_across_A": 2.53, "interface_dipole_eV": -1.11}, "standard_errors": {}, "definitions": {"electron_barrier_eV": "The substrate's conduction edge less the Fermi level.", "hole_barrier_eV": "The Fermi level less the substrate's valence edge.", "work_of_separation_J_per_m2": "The energy to part the interface into two relaxed slabs, with the film still strained.", "shortest_distance_across_A": "The shortest distance between an atom of the substrate and one of the film.", "interface_dipole_eV": "How far joining raises the film's levels against the substrate's, from where a common vacuum level puts them."}, "search": ["the learned potential PET-MAD, with D3's dispersion, relaxed 32 placings, and has a work of separation of 2.84 J/m² for this one", "Ag₃PS₄ ends, before relaxing and in one cell of its face, in Ag, AgS₂ at 0.4 Å, Ag at 0.9 Å, S at 1.4 Å", "Lu ends, before relaxing and in one cell of its face, in Lu, Lu at 1.0 Å"], "other_endings": [], "bonding": "shortest distance across 2.53 Å (Lu–S, the film's atom first); contacts within 1.17 times their covalent radii and 0.7 Å of both atoms' shortest: Lu–S 15.1 per nm² at 2.53–3.20 Å, Lu–P 2.3 per nm² at 2.71–3.01 Å, Lu–Ag 15.9 per nm² at 2.85–3.23 Å", "structure": {"cell_A": [[6.489, 0.0, 0.0], [0.0, 20.406, 0.0], [0.0, 0.0, 50.4]], "symbols": "Ag S Ag S Ag S S P P S S Ag S Ag S Ag Ag S Ag S Ag S S P P S S Ag S Ag S Ag Ag S Ag S Ag S S P P S S Ag S Ag S Ag Ag S Ag S Ag S S P P S S Ag S Ag S Ag Ag S Ag S Ag S S P P S S Ag S Ag S Ag Ag S Ag S Ag S S P P S S Ag S Ag S Ag Ag S Ag S Ag S S P P S S Ag S Ag S Ag Ag S Ag S Ag S S P P S S Ag S Ag S Ag Ag S Ag S Ag S S P P S S Ag S Ag S Ag Ag S Ag S Ag S S P P S S Ag S Ag S Ag Lu Lu Lu Lu Lu Lu Lu Lu Lu Lu Lu Lu Lu Lu Lu Lu Lu Lu Lu Lu Lu Lu Lu Lu Lu Lu Lu Lu Lu Lu Lu Lu Lu Lu Lu Lu Lu Lu Lu Lu Lu Lu Lu Lu Lu Lu Lu Lu Lu Lu Lu Lu Lu Lu Lu Lu", "substrate_atoms": 160, "positions_from_the_learned_potential_A": [[0.5, 3.48, 8.03], [2.8, 2.8, 7.44], [3.56, 4.92, 8.44], [5.88, 5.7, 7.94], [0.56, 9.79, 9.45], [2.81, 9.9, 8.46], [5.54, 1.5, 8.75], [3.48, 1.57, 8.93], [0.02, 6.14, 9.83], [2.07, 6.28, 9.89], [5.68, 7.96, 10.33], [3.17, 8.55, 10.49], [2.88, 2.14, 10.84], [0.36, 2.41, 10.82], [5.83, 4.73, 11.19], [3.26, 4.64, 11.47], [6.47, 8.89, 12.53], [2.55, 8.57, 12.89], [3.58, 0.64, 12.89], [6.02, 1.16, 12.94], [0.34, 5.3, 13.38], [2.78, 5.39, 13.9], [5.45, 7.33, 14.25], [3.41, 7.32, 14.26], [0.17, 1.71, 14.82], [2.21, 1.7, 14.83], [6.02, 3.64, 15.19], [3.58, 3.74, 15.7], [2.78, 7.87, 16.15], [0.34, 8.39, 16.19], [5.79, 0.46, 16.2], [3.22, 0.14, 16.55], [6.47, 4.29, 17.61], [2.55, 3.96, 17.96], [3.58, 6.24, 17.97], [6.02, 6.76, 18.01], [0.34, 0.69, 18.46], [2.78, 0.78, 18.98], [5.45, 2.73, 19.33], [3.41, 2.71, 19.34], [0.17, 7.31, 19.9], [2.21, 7.3, 19.91], [6.02, 9.24, 20.26], [3.58, 9.34, 20.78], [2.78, 3.27, 21.23], [0.34, 3.79, 21.27], [5.79, 6.06, 21.28], [3.22, 5.74, 21.63], [6.47, 9.88, 22.68], [2.55, 9.56, 23.04], [3.58, 1.63, 23.05], [6.02, 2.15, 23.09], [0.34, 6.29, 23.54], [2.78, 6.38, 24.05], [5.45, 8.32, 24.41], [3.41, 8.31, 24.42], [0.17, 2.71, 24.97], [2.21, 2.69, 24.99], [6.02, 4.63, 25.34], [3.58, 4.73, 25.86], [2.78, 8.86, 26.3], [0.34, 9.39, 26.35], [5.79, 1.46, 26.35], [3.25, 1.08, 26.47], [6.42, 5.25, 27.75], [2.66, 4.52, 28.32], [3.56, 6.95, 27.94], [6.01, 7.66, 28.12], [0.75, 1.47, 28.42], [3.2, 1.19, 29.01], [5.73, 3.5, 29.44], [3.72, 3.11, 29.46], [0.18, 8.23, 30.02], [2.24, 8.59, 29.71], [6.2, 0.34, 30.69], [2.75, 0.09, 31.59], [3.19, 3.18, 31.51], [0.4, 4.07, 31.7], [5.1, 6.4, 32.44], [2.02, 5.97, 30.39], [0.5, 13.68, 8.03], [2.8, 13.0, 7.44], [3.56, 15.13, 8.44], [5.88, 15.91, 7.94], [0.56, 19.99, 9.45], [2.81, 20.1, 8.46], [5.54, 11.71, 8.75], [3.48, 11.78, 8.93], [0.02, 16.34, 9.83], [2.07, 16.49, 9.89], [5.68, 18.17, 10.33], [3.17, 18.76, 10.49], [2.88, 12.35, 10.84], [0.36, 12.61, 10.82], [5.83, 14.94, 11.19], [3.26, 14.84, 11.47], [6.47, 19.09, 12.53], [2.55, 18.77, 12.89], [3.58, 10.84, 12.89], [6.02, 11.36, 12.94], [0.34, 15.5, 13.38], [2.78, 15.59, 13.9], [5.45, 17.53, 14.25], [3.41, 17.52, 14.26], [0.17, 11.92, 14.82], [2.21, 11.9, 14.83], [6.02, 13.85, 15.19], [3.58, 13.94, 15.7], [2.78, 18.07, 16.15], [0.34, 18.6, 16.19], [5.79, 10.67, 16.2], [3.22, 10.34, 16.55], [6.47, 14.49, 17.61], [2.55, 14.17, 17.96], [3.58, 16.44, 17.97], [6.02, 16.96, 18.01], [0.34, 10.89, 18.46], [2.78, 10.99, 18.98], [5.45, 12.93, 19.33], [3.41, 12.92, 19.34], [0.17, 17.51, 19.9], [2.21, 17.5, 19.91], [6.02, 19.44, 20.26], [3.58, 19.54, 20.78], [2.78, 13.47, 21.23], [0.34, 13.99, 21.27], [5.79, 16.26, 21.28], [3.22, 15.94, 21.63], [6.47, 20.09, 22.68], [2.55, 19.76, 23.04], [3.58, 11.83, 23.05], [6.02, 12.36, 23.09], [0.34, 16.49, 23.54], [2.78, 16.58, 24.05], [5.45, 18.53, 24.41], [3.41, 18.51, 24.42], [0.17, 12.91, 24.97], [2.21, 12.9, 24.99], [6.02, 14.84, 25.34], [3.58, 14.93, 25.86], [2.78, 19.07, 26.3], [0.34, 19.59, 26.35], [5.79, 11.66, 26.35], [3.15, 11.39, 26.81], [6.42, 15.91, 27.69], [2.41, 15.18, 28.17], [3.66, 17.23, 27.9], [5.87, 18.31, 28.27], [0.6, 11.76, 28.43], [2.88, 11.96, 29.25], [5.38, 14.03, 29.05], [3.36, 13.97, 29.64], [6.04, 18.64, 30.3], [1.56, 18.09, 30.86], [5.77, 10.13, 30.37], [3.49, 9.43, 31.73], [1.74, 12.22, 32.39], [0.03, 13.07, 30.91], [6.12, 15.34, 32.4], [4.32, 17.88, 31.9], [6.2, 15.16, 42.96], [2.95, 15.16, 41.94], [0.64, 13.71, 40.08], [3.88, 13.71, 39.05], [6.18, 15.15, 37.16], [2.9, 15.1, 36.06], [0.6, 13.71, 34.2], [3.88, 13.82, 32.56], [1.56, 12.25, 42.96], [4.81, 12.25, 41.94], [2.49, 10.79, 40.08], [5.73, 10.79, 39.05], [1.54, 12.21, 37.12], [4.81, 12.27, 35.99], [2.58, 10.71, 34.25], [5.85, 10.8, 32.98], [3.42, 9.33, 42.96], [0.17, 9.33, 41.94], [4.34, 7.88, 40.08], [1.1, 7.88, 39.05], [3.44, 9.36, 37.19], [0.19, 9.32, 35.98], [4.29, 8.0, 34.27], [0.97, 7.72, 32.59], [0.64, 3.5, 42.96], [3.88, 3.5, 41.94], [1.56, 2.05, 40.08], [4.8, 2.05, 39.05], [0.69, 3.48, 37.07], [3.85, 3.43, 35.98], [1.7, 2.05, 33.85], [5.0, 1.87, 32.78], [5.27, 6.42, 42.96], [2.03, 6.42, 41.94], [6.2, 4.96, 40.08], [2.95, 4.96, 39.05], [5.23, 6.39, 37.13], [1.98, 6.5, 36.06], [6.21, 4.92, 34.31], [2.96, 5.1, 33.18], [2.49, 0.59, 42.96], [5.74, 0.59, 41.94], [3.42, 19.54, 40.08], [0.17, 19.54, 39.05], [2.48, 0.6, 37.07], [5.81, 0.64, 35.95], [3.45, 19.53, 34.27], [0.28, 19.49, 33.1], [4.34, 18.08, 42.96], [1.1, 18.08, 41.94], [5.27, 16.62, 40.08], [2.02, 16.62, 39.05], [4.32, 18.12, 37.19], [1.1, 18.04, 36.08], [5.11, 16.65, 34.38], [1.86, 16.64, 33.08]], "relaxed_positions_A": [[0.5, 3.48, 8.03], [2.8, 2.8, 7.44], [3.56, 4.92, 8.44], [5.88, 5.7, 7.94], [0.56, 9.79, 9.45], [2.81, 9.9, 8.46], [5.54, 1.5, 8.75], [3.48, 1.57, 8.93], [0.02, 6.14, 9.83], [2.07, 6.28, 9.89], [5.68, 7.96, 10.33], [3.17, 8.55, 10.49], [2.88, 2.14, 10.84], [0.36, 2.41, 10.82], [5.83, 4.73, 11.19], [3.26, 4.64, 11.47], [6.47, 8.89, 12.53], [2.55, 8.57, 12.89], [3.58, 0.64, 12.89], [6.02, 1.16, 12.94], [0.34, 5.3, 13.38], [2.78, 5.39, 13.9], [5.45, 7.33, 14.25], [3.41, 7.32, 14.26], [0.17, 1.71, 14.82], [2.21, 1.7, 14.83], [6.02, 3.64, 15.19], [3.58, 3.74, 15.7], [2.78, 7.87, 16.15], [0.34, 8.39, 16.19], [5.79, 0.46, 16.2], [3.22, 0.14, 16.55], [6.47, 4.29, 17.61], [2.55, 3.96, 17.96], [3.58, 6.24, 17.97], [6.02, 6.76, 18.01], [0.34, 0.69, 18.46], [2.78, 0.78, 18.98], [5.45, 2.73, 19.33], [3.41, 2.71, 19.34], [0.17, 7.31, 19.9], [2.21, 7.3, 19.91], [6.02, 9.24, 20.26], [3.58, 9.34, 20.78], [2.78, 3.27, 21.23], [0.34, 3.79, 21.27], [5.79, 6.06, 21.28], [3.22, 5.74, 21.63], [6.47, 9.88, 22.68], [2.55, 9.56, 23.04], [3.58, 1.63, 23.05], [6.02, 2.15, 23.09], [0.34, 6.29, 23.54], [2.78, 6.38, 24.05], [5.45, 8.32, 24.41], [3.41, 8.31, 24.42], [0.17, 2.71, 24.97], [2.21, 2.69, 24.99], [6.02, 4.63, 25.34], [3.58, 4.73, 25.86], [2.78, 8.86, 26.3], [0.34, 9.39, 26.35], [5.79, 1.46, 26.35], [3.27, 1.09, 26.49], [6.52, 5.3, 27.69], [2.69, 4.63, 28.29], [3.61, 7.0, 28.47], [6.04, 7.68, 28.14], [0.67, 1.5, 28.52], [3.14, 1.28, 29.0], [5.76, 3.57, 29.37], [3.74, 3.2, 29.4], [0.47, 8.14, 29.95], [2.34, 8.91, 29.51], [6.11, 0.37, 30.73], [2.61, 0.28, 31.78], [3.31, 3.31, 31.49], [0.42, 3.68, 31.79], [5.04, 6.5, 32.35], [1.69, 5.84, 30.52], [0.5, 13.68, 8.03], [2.8, 13.0, 7.44], [3.56, 15.13, 8.44], [5.88, 15.91, 7.94], [0.56, 19.99, 9.45], [2.81, 20.1, 8.46], [5.54, 11.71, 8.75], [3.48, 11.78, 8.93], [0.02, 16.34, 9.83], [2.07, 16.49, 9.89], [5.68, 18.17, 10.33], [3.17, 18.76, 10.49], [2.88, 12.35, 10.84], [0.36, 12.61, 10.82], [5.83, 14.94, 11.19], [3.26, 14.84, 11.47], [6.47, 19.09, 12.53], [2.55, 18.77, 12.89], [3.58, 10.84, 12.89], [6.02, 11.36, 12.94], [0.34, 15.5, 13.38], [2.78, 15.59, 13.9], [5.45, 17.53, 14.25], [3.41, 17.52, 14.26], [0.17, 11.92, 14.82], [2.21, 11.9, 14.83], [6.02, 13.85, 15.19], [3.58, 13.94, 15.7], [2.78, 18.07, 16.15], [0.34, 18.6, 16.19], [5.79, 10.67, 16.2], [3.22, 10.34, 16.55], [6.47, 14.49, 17.61], [2.55, 14.17, 17.96], [3.58, 16.44, 17.97], [6.02, 16.96, 18.01], [0.34, 10.89, 18.46], [2.78, 10.99, 18.98], [5.45, 12.93, 19.33], [3.41, 12.92, 19.34], [0.17, 17.51, 19.9], [2.21, 17.5, 19.91], [6.02, 19.44, 20.26], [3.58, 19.54, 20.78], [2.78, 13.47, 21.23], [0.34, 13.99, 21.27], [5.79, 16.26, 21.28], [3.22, 15.94, 21.63], [6.47, 20.09, 22.68], [2.55, 19.76, 23.04], [3.58, 11.83, 23.05], [6.02, 12.36, 23.09], [0.34, 16.49, 23.54], [2.78, 16.58, 24.05], [5.45, 18.53, 24.41], [3.41, 18.51, 24.42], [0.17, 12.91, 24.97], [2.21, 12.9, 24.99], [6.02, 14.84, 25.34], [3.58, 14.93, 25.86], [2.78, 19.07, 26.3], [0.34, 19.59, 26.35], [5.79, 11.66, 26.35], [3.18, 11.37, 26.8], [6.4, 15.91, 27.77], [2.4, 15.25, 28.16], [3.71, 17.24, 27.91], [5.88, 18.35, 28.28], [0.44, 11.83, 28.59], [2.82, 12.02, 29.2], [5.36, 14.02, 29.06], [3.33, 14.0, 29.62], [6.01, 18.69, 30.33], [1.53, 18.19, 30.97], [5.88, 9.91, 30.64], [3.4, 9.31, 31.8], [1.71, 12.22, 32.39], [-0.3, 12.99, 31.11], [6.07, 15.43, 32.37], [4.21, 18.05, 31.95], [6.12, 15.17, 43.17], [2.88, 15.17, 42.15], [0.56, 13.72, 40.29], [3.8, 13.72, 39.27], [6.12, 15.17, 37.26], [2.82, 15.11, 36.15], [0.5, 13.72, 34.15], [3.78, 13.82, 32.57], [1.49, 12.26, 43.17], [4.73, 12.26, 42.15], [2.41, 10.8, 40.29], [5.65, 10.8, 39.27], [1.45, 12.23, 37.24], [4.73, 12.27, 36.16], [2.45, 10.71, 34.28], [5.69, 10.82, 33.09], [3.34, 9.34, 43.17], [0.1, 9.34, 42.15], [4.27, 7.89, 40.29], [1.02, 7.89, 39.27], [3.39, 9.38, 37.31], [0.11, 9.34, 36.16], [4.21, 7.99, 34.31], [0.86, 7.86, 32.61], [0.56, 3.51, 43.17], [3.8, 3.51, 42.15], [1.49, 2.06, 40.29], [4.73, 2.06, 39.27], [0.58, 3.53, 37.2], [3.79, 3.49, 36.1], [1.59, 2.08, 34.03], [4.82, 1.91, 33.02], [5.19, 6.43, 43.17], [1.95, 6.43, 42.15], [6.12, 4.97, 40.29], [2.87, 4.97, 39.27], [5.13, 6.4, 37.24], [1.9, 6.48, 36.18], [6.15, 4.97, 34.22], [2.91, 5.16, 33.18], [2.41, 0.6, 43.17], [5.66, 0.6, 42.15], [3.34, 19.55, 40.29], [0.09, 19.55, 39.27], [2.44, 0.61, 37.24], [5.74, 0.63, 36.13], [3.34, 19.53, 34.37], [0.17, 19.51, 33.14], [4.27, 18.09, 43.17], [1.02, 18.09, 42.15], [5.19, 16.63, 40.29], [1.95, 16.63, 39.27], [4.24, 18.08, 37.3], [1.01, 18.06, 36.19], [5.06, 16.67, 34.38], [1.81, 16.66, 33.13]], "largest_force_eV_per_A": 0.034}, "notes_on_the_results": {"warnings": ["The joined cell has rearranged, moving an atom of S in Ag₃PS₄ by 2.7 Å, and another search could end elsewhere.", "The crystals have begun to react or mix, and the values include that. These atoms have lost at least half of their shortest bonds to their own crystal, and are bonded to the other: 3 S of Ag₃PS₄ (from P to Lu)."]}, "run_times": ["structure search with the learned potential PET-MAD and D3 (216 atoms): 617 s on 16 vCPUs (AMD EPYC).", "r²SCAN+rVV10 potentials and edges of a bulk crystal in our DFT code (16 atoms): 18 s on 16 vCPUs (Intel Xeon).", "HSE06 band edges of a bulk crystal in our DFT code (16 atoms): 8 s on 16 vCPUs (AMD EPYC).", "r²SCAN+rVV10 relaxation of a slab in our DFT code, 2 runs (216 atoms): 4,202 to 10,167 s each on 60 vCPUs (AMD EPYC, Intel Xeon).", "r²SCAN+rVV10 single point of a slab in our DFT code (216 atoms): 1,752 s on 60 vCPUs (AMD EPYC).", "r²SCAN+rVV10 relaxation of a slab in our DFT code (160 atoms): 643 s on 16 vCPUs (Intel Xeon).", "r²SCAN+rVV10 single point of a slab in our DFT code (160 atoms): 690 s on 16 vCPUs (Intel Xeon).", "r²SCAN+rVV10 relaxation of a slab in our DFT code (56 atoms): 562 s on 16 vCPUs (Intel Xeon).", "r²SCAN+rVV10 single point of a slab in our DFT code (56 atoms): 259 s on 16 vCPUs (Intel Xeon)."]}